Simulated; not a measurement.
{"series": "Paramagnetic C as an interstitial, at the charge +1, with S = 1/2", "what_changes": "the host or the site, and with them perhaps the atom that holds the spin", "about": "These values are gathered from the members' own records, and the series may have further members that aren't given here. A pair of members is compared in the methods that have both. The methods disagree on it if two put it in opposite orders, each by more than any stated margin, and it's otherwise too close to tell if one is within that margin. Signs are counted likewise. A percentage is null where the mean size is within the margin. Agreement between methods doesn't show that they're right.", "quantities": [{"quantity": "the isotropic hyperfine coupling of ¹³C, in MHz", "methods_and_checks": ["These are calculated by DFT in VASP, in HSE06, a dielectric-dependent PBE0, r²SCAN and PBEsol, all at HSE06's static structure, with no spin–orbit coupling. Even in the hybrids, a small isotropic part can be off by tens of per cent or more for that reason, as each record's tests on radicals show. Each cell has one k-point. For the same spin density a coupling goes as 1/S. Against measured couplings, HSE06's median error in size was 7% for nuclei other than transition-metal guests' own, which passed our check, and 39% for those, which missed it: d³ and d⁵ ions were too small, and the d⁷ and d⁸ ions of Co, Ni and Cu too large."], "members": [{"member": "C_i(+1) in SiGe, ordered as zinc blende (the real alloy is random)", "note": "its one k-point may be rough. In PBEsol this coupling differs between the one k-point and a mesh by 54% of the larger.", "HSE06": 65.5, "DD-PBE0": 41.2}, {"member": "C_i(+1) in germanium", "HSE06": 91.0, "DD-PBE0": 66.9}, {"member": "C_i(+1) in monoclinic HfO₂", "HSE06": 122.0, "DD-PBE0": 119.0, "r²SCAN": 188.0, "PBEsol": 87.3}, {"member": "C_i(+1) in monoclinic ZrO₂", "note": "a small coupling of Zr is rough; never the lowest charge", "HSE06": 112.0, "DD-PBE0": 107.0, "r²SCAN": 174.0, "PBEsol": 78.8}, {"member": "C_i(+1) in silicon", "note": "no value for PBEsol, whose state differs from HSE06's", "HSE06": 59.9, "DD-PBE0": 42.4}, {"member": "C_i(+1) in wurtzite AlN", "HSE06": -17.8, "DD-PBE0": -18.4}, {"member": "C_i(+1) in zinc-blende GaAs", "HSE06": 105.0, "DD-PBE0": 81.1}, {"member": "C_i(+1) in α-Al₂O₃", "note": "never the lowest charge", "HSE06": 153.0, "DD-PBE0": 164.0}, {"member": "C_i(+1) in α-quartz SiO₂", "note": "perhaps not the lowest state", "HSE06": -64.1, "DD-PBE0": -76.3, "PBEsol": -36.2}, {"member": "C_i(+1) in β-Ga₂O₃", "note": "never the lowest charge", "HSE06": 112.0, "DD-PBE0": 114.0}, {"member": "C_i(+1) in β-Si₃N₄", "HSE06": 99.6, "DD-PBE0": 99.1}]}, {"quantity": "the net spin in the space that is nearer to the guest than to any other atom, in electrons", "methods_and_checks": ["These are calculated by DFT in VASP, in HSE06, a dielectric-dependent PBE0, r²SCAN and PBEsol, all at HSE06's static structure, with no spin–orbit coupling. Even in the hybrids, a small isotropic part can be off by tens of per cent or more for that reason, as each record's tests on radicals show. Each cell has one k-point. For the same spin density a coupling goes as 1/S. Against measured couplings, HSE06's median error in size was 7% for nuclei other than transition-metal guests' own, which passed our check, and 39% for those, which missed it: d³ and d⁵ ions were too small, and the d⁷ and d⁸ ions of Co, Ni and Cu too large."], "members": [{"member": "C_i(+1) in SiGe, ordered as zinc blende (the real alloy is random)", "note": "its one k-point may be rough", "HSE06": 0.585, "DD-PBE0": 0.438, "r²SCAN": 0.551, "PBEsol": 0.2}, {"member": "C_i(+1) in germanium", "HSE06": 0.671, "DD-PBE0": 0.591, "r²SCAN": 0.671, "PBEsol": 0.51}, {"member": "C_i(+1) in monoclinic HfO₂", "HSE06": 0.613, "DD-PBE0": 0.608, "r²SCAN": 0.609, "PBEsol": 0.543}, {"member": "C_i(+1) in monoclinic ZrO₂", "note": "a small coupling of Zr is rough; never the lowest charge", "HSE06": 0.569, "DD-PBE0": 0.56, "r²SCAN": 0.564, "PBEsol": 0.493}, {"member": "C_i(+1) in silicon", "note": "no value for PBEsol, whose state differs from HSE06's", "HSE06": 0.569, "DD-PBE0": 0.47, "r²SCAN": 0.538}, {"member": "C_i(+1) in wurtzite AlN", "HSE06": 0.272, "DD-PBE0": 0.272, "r²SCAN": 0.265, "PBEsol": 0.276}, {"member": "C_i(+1) in zinc-blende GaAs", "HSE06": 0.692, "DD-PBE0": 0.632, "r²SCAN": 0.693, "PBEsol": 0.569}, {"member": "C_i(+1) in α-Al₂O₃", "note": "never the lowest charge", "HSE06": 0.724, "DD-PBE0": 0.733, "r²SCAN": 0.727, "PBEsol": 0.681}, {"member": "C_i(+1) in α-quartz SiO₂", "note": "perhaps not the lowest state", "HSE06": 0.221, "DD-PBE0": 0.203, "r²SCAN": 0.215, "PBEsol": 0.238}, {"member": "C_i(+1) in β-Ga₂O₃", "note": "never the lowest charge", "HSE06": 0.656, "DD-PBE0": 0.66, "r²SCAN": 0.658, "PBEsol": 0.58}, {"member": "C_i(+1) in β-Si₃N₄", "HSE06": 0.671, "DD-PBE0": 0.672, "r²SCAN": 0.675, "PBEsol": 0.602}], "agreement": {"margin": 0.02, "all methods": {"on_each_member's_sign": {"agree": 11, "disagree": 0}, "on_each_pair's_order": {"agree": 43, "disagree": 5, "too_close_to_tell": 7}}, "DD-PBE0 against HSE06": {"on_each_member's_sign": {"agree": 11, "disagree": 0}, "on_each_pair's_order": {"agree": 46, "disagree": 2, "too_close_to_tell": 7}, "mean_difference": -0.0367, "mean_absolute_difference_as_percent_of_the_mean_size": 6.9, "mean_absolute_difference_in_changes_between_members_as_percent_of_their_mean_size": 32.8}, "r²SCAN against HSE06": {"on_each_member's_sign": {"agree": 11, "disagree": 0}, "on_each_pair's_order": {"agree": 48, "disagree": 0, "too_close_to_tell": 7}, "mean_difference": -0.007, "mean_absolute_difference_as_percent_of_the_mean_size": 1.6, "mean_absolute_difference_in_changes_between_members_as_percent_of_their_mean_size": 7.8}, "PBEsol against HSE06": {"on_each_member's_sign": {"agree": 10, "disagree": 0}, "on_each_pair's_order": {"agree": 35, "disagree": 4, "too_close_to_tell": 6}, "mean_difference": -0.0982, "mean_absolute_difference_as_percent_of_the_mean_size": 18.0, "mean_absolute_difference_in_changes_between_members_as_percent_of_their_mean_size": 62.8}}}]}